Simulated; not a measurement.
{"material": "Pa-3 CoS₂(100) on Pnma Sb₂Se₃(100)", "family": "metals on semiconductors and insulators", "design": {"substrate": "Sb2Se3", "film": "CoS2", "fit": 1}, "method": "One abrupt interface between two stoichiometric slabs in vacuum, at 0 K, with the film strained to the substrate. Indices are on the axes of each space group's standard setting. Each crystal was relaxed beforehand in r²SCAN+rVV10 in VASP. The learned potential PET-MAD ranked its faces and endings, and with D3 chose the arrangement, and but for magnetic metals and some other magnets set the film's thinning and inner displacements and each slab's far face, which DFT holds as they are. r²SCAN+rVV10 in our DFT code (PAW, 480 eV, dipole correction) relaxed up to 6 Å on each side of the interface, and the same atoms of each slab alone, for up to three pairs of endings. The values are those of the pair with the highest work of separation less the cost of its two cuts, which is the potential's less what the bare slabs gain in DFT. Band edges are those of the unstrained bulk crystals in HSE06, plus any spin–orbit shift from r²SCAN in VASP, lined up by the atoms' potentials in each slab's middle, and followed to the interface along any field there.", "check_against_measurements": {"summary": "The barriers were compared with published measurements on 249 pairs, whatever face was measured and with a pair's two barriers related by its measured gap, and were 0.45 eV off for electrons and 0.53 for holes (root mean square), with the largest misses on wide gaps. Their differences between two substrates under one metal beat predicting none, though for electrons only narrowly without the gaps of over 5 eV, but those between two metals on one substrate didn't: they were 0.44 eV off against 0.38, though 70% of those measured at 0.2 eV or more had the right sign. The works were compared with those of 62 pairs, mostly from liquid drops on ceramics or glass and then raised by 28% (the median by which the solid metals' calculated surface energies exceed their liquids' measured surface tensions), and were 0.76 J/m² too high on average, most of all on nitrides, SiC and diamond, and their differences were worse than predicting none (1.04 against 0.54 J/m²). The dipole is unchecked. Where two metals' barriers were calculated to differ by 0.65 eV or more, the measured difference was typically a third of that, so a ranking of metals is the calculation's, and may not hold in real contacts. The 25 electron barriers that were calculated at 0.6 eV or less, with 1.5 eV or more for holes, were 0.5 eV too low on average. About a fifth of the library was added after this comparison: most of its magnets, ordered alloys and semimetals, every crystal of over 24 atoms, and those with Pr, Nd or a noble gas. Eleven electron barriers with those metals, seven of them Cr's, were then 0.77 eV off, or 0.43 without Cr on BN, which was 2.2 eV too low. Three more were stopped unfinished.", "properties": {"electron barrier": {"bar": "missed, with an error in a change of substrate of 0.63 eV, against a bar of 0.40 and 1.31 for predicting no change", "least_change_taken_as_resolved": "0.65 eV"}, "hole barrier": {"bar": "missed, with an error in a change of substrate of 0.80 eV, against a bar of 0.40 and 1.71 for predicting no change", "least_change_taken_as_resolved": "0.8 eV"}}, "failed": {"a barrier's change between two metals on one substrate": "an error of 0.44 eV, against a bar of 0.40 and 0.38 for predicting no change", "work of separation": "an error in a change of 1.04 J/m², against a bar of 0.45 and 0.54 for predicting no change"}}, "known_limit": "Against measurements of liquid metals on crystals with a gap, this method's works of separation did worse than predicting no change. They are those of ideal, clean faces, and can be many times the measured ones, above all on diamond, SiC and nitrides.", "warnings": ["r²SCAN often makes a magnetic metal's moments too large, as it may CoS₂'s.", "Nothing tests how far the two crystals would react in time, or whether this interface could be grown. Other faces, endings or oxygen contents can give very different values."], "substrate": {"formula": "Sb2Se3", "space_group": "Pnma", "lattice_lengths_A": [11.993, 3.991, 11.636], "face": "(100)", "cells_in_the_ending": 1, "outer_planes_before_relaxing": "Se, SbSe at 0.9 Å, SbSe at 2.0 Å, SbSe at 3.0 Å", "on_the_relaxed_bare_face": "each element's outermost atom lies at a depth of 0.0 Å for Se and 0.9 Å for Sb", "hse06_gap_eV": 1.34, "r2scan_rvv10_gap_without_spin_orbit_coupling_eV": 1.12, "spin_orbit_coupling_included": true, "bare_ionisation_energy_eV": 5.47, "bare_electron_affinity_eV": 4.13}, "film": {"formula": "CoS2", "space_group": "Pa-3", "lattice_lengths_A": [5.504, 5.504, 5.504], "face": "(100)", "cells_in_the_ending": 1, "outer_planes_before_relaxing": "S₂, Co₂ at 0.6 Å, S₂ at 1.2 Å, S₂ at 2.8 Å", "on_the_relaxed_bare_face": "each element's outermost atom lies at a depth of 0.0 Å for S and 0.7 Å for Co", "note": "The lattice lengths are the unstrained crystal's, and the bare levels the strained film's.", "bare_work_function_eV": 4.86}, "fit": "3 cells of CoS₂(100) on 2 of Sb₂Se₃(100), with [011] along [010], in 92.9 Å² and 170 atoms; the film is strained by +2.5% and −0.4% in the plane and −1.2% along its normal", "values": {"electron_barrier_eV": 0.44, "hole_barrier_eV": 0.9, "work_of_separation_J_per_m2": 0.33, "shortest_distance_across_A": 2.68, "interface_dipole_eV": 0.29}, "standard_errors": {}, "definitions": {"electron_barrier_eV": "The substrate's conduction edge less the Fermi level.", "hole_barrier_eV": "The Fermi level less the substrate's valence edge.", "work_of_separation_J_per_m2": "The energy to part the interface into two relaxed slabs, with the film still strained.", "shortest_distance_across_A": "The shortest distance between an atom of the substrate and one of the film.", "interface_dipole_eV": "How far joining raises the film's levels against the substrate's, from where a common vacuum level puts them."}, "search": ["the learned potential PET-MAD, with D3's dispersion, relaxed 32 placings, and has a work of separation of 0.34 J/m² for this one", "Sb₂Se₃ ends, before relaxing and in one cell of its face, in Se, SbSe at 0.9 Å, SbSe at 2.0 Å, SbSe at 3.0 Å", "CoS₂ ends, before relaxing and in one cell of its face, in S₂, Co₂ at 0.6 Å, S₂ at 1.2 Å, S₂ at 2.8 Å", "the potential has no spin, and was given Ni in place of Co", "in the search, magnetic CoS₂ kept its bulk's structure throughout"], "other_endings": [], "bonding": "shortest distance across 2.68 Å (Co–Se, the film's atom first); contacts within 1.17 times their covalent radii and 0.7 Å of both atoms' shortest: Co–Se 2.2 per nm² at 2.68–2.77 Å", "magnetism": ["bulk CoS₂ is ferromagnetic, with 1.0 µB on Co and 1.0 µB for each formula unit, which came lowest from 6 collinear starts in VASP's r²SCAN before it was relaxed, by 59 meV for each magnetic atom; longer and non-collinear orders weren't tried, and the real crystal's may differ", "in our DFT code's spheres, which differ from VASP's, its magnetic atoms nearest the interface have 0.9 to 1.2 µB on Co, against 1.1 µB on Co at the bare face; inside the slab they have 1.0 to 1.1 µB on Co", "with spins started as in the bulk, the joined cell has 30.0 µB, and its parts 30.0"], "moments_of_the_structures_atoms_bohr_magnetons": [0.0, -0.0, 0.0, 0.0, -0.0, -0.0, 0.0, 0.0, -0.0, 0.0, 0.0, 0.0, 0.0, 0.0, 0.0, 0.0, 0.0, 0.0, 0.0, 0.0, 0.0, 0.0, 0.0, 0.0, 0.0, 0.0, 0.0, -0.0, 0.0, -0.0, 0.0, 0.0, 0.0, -0.0, 0.0, 0.01, -0.0, -0.0, 0.0, 0.01, 0.0, -0.0, 0.0, 0.0, -0.0, -0.0, 0.0, 0.0, -0.0, 0.0, 0.0, 0.0, 0.0, 0.0, 0.0, 0.0, 0.0, 0.0, 0.0, 0.0, 0.0, 0.0, 0.0, 0.0, 0.0, 0.0, 0.0, -0.0, 0.0, -0.0, 0.0, 0.0, 0.01, -0.0, 0.0, 0.01, -0.0, -0.0, 0.0, 0.01, -0.05, -0.05, 1.14, 1.15, -0.04, -0.05, 0.01, 0.01, 0.96, 0.95, -0.02, -0.02, -0.01, -0.02, 1.01, 1.05, -0.01, -0.01, -0.03, -0.02, 1.05, 0.99, 0.0, -0.02, -0.04, -0.04, 1.12, 1.05, -0.04, -0.06, -0.05, -0.05, 1.13, 1.14, -0.04, -0.05, 0.01, 0.01, 0.97, 0.94, -0.02, -0.02, -0.01, -0.02, 1.01, 1.05, -0.01, -0.01, -0.02, -0.02, 1.05, 1.04, 0.0, 0.01, -0.04, -0.04, 1.15, 1.14, -0.03, -0.04, -0.05, -0.05, 1.14, 1.15, -0.04, -0.05, 0.01, 0.01, 0.96, 0.93, -0.02, -0.02, -0.01, -0.02, 1.03, 1.06, -0.01, -0.02, -0.03, -0.02, 1.05, 1.01, -0.01, 0.01, -0.03, -0.04, 0.93, 1.1, -0.05, -0.03], "structure": {"cell_A": [[-7.983, 0.0, 0.0], [-3.991, -11.636, 0.0], [0.0, 0.0, 51.2]], "symbols": "Se Sb Se Se Sb Sb Se Se Sb Se Se Sb Se Se Sb Sb Se Se Sb Se Se Sb Se Se Sb Sb Se Se Sb Se Se Sb Se Se Sb Sb Se Se Sb Se Se Sb Se Se Sb Sb Se Se Sb Se Se Sb Se Se Sb Sb Se Se Sb Se Se Sb Se Se Sb Sb Se Se Sb Se Se Sb Se Se Sb Sb Se Se Sb Se S S Co Co S S S S Co Co S S S S Co Co S S S S Co Co S S S S Co Co S S S S Co Co S S S S Co Co S S S S Co Co S S S S Co Co S S S S Co Co S S S S Co Co S S S S Co Co S S S S Co Co S S S S Co Co S S S S Co Co S S", "substrate_atoms": 80, "positions_from_the_learned_potential_A": [[-6.99, -9.42, 6.89], [-5.0, -11.11, 7.77], [-5.0, -6.36, 7.71], [-6.99, -1.55, 8.89], [-6.99, -7.59, 8.95], [-4.99, -3.76, 9.87], [-4.99, -10.14, 10.14], [-6.99, -5.22, 10.97], [-6.99, -0.42, 11.22], [-4.99, -2.25, 12.04], [-6.99, -8.07, 13.0], [-4.99, -6.26, 13.78], [-4.99, -11.0, 13.99], [-6.99, -4.33, 14.88], [-6.99, -9.64, 15.16], [-4.99, -2.0, 15.88], [-4.99, -7.3, 16.16], [-6.99, -0.63, 17.05], [-6.99, -5.38, 17.26], [-4.99, -3.57, 18.04], [-6.99, -9.39, 18.99], [-4.99, -11.2, 19.77], [-4.99, -6.45, 19.99], [-6.99, -1.49, 20.87], [-6.99, -7.81, 21.16], [-4.99, -3.82, 21.87], [-4.99, -10.15, 22.16], [-6.99, -5.18, 23.04], [-6.99, -0.44, 23.26], [-4.99, -2.25, 24.04], [-6.99, -8.05, 24.97], [-5.0, -6.2, 25.79], [-5.01, -11.02, 26.04], [-7.0, -4.33, 26.83], [-7.0, -9.45, 27.19], [-4.98, -1.57, 27.83], [-4.98, -7.43, 28.11], [-6.97, -0.44, 29.16], [-6.99, -5.37, 29.21], [-5.09, -3.58, 30.04], [-10.98, -9.42, 6.89], [-8.99, -11.11, 7.77], [-8.99, -6.36, 7.71], [-2.99, -1.55, 8.89], [-3.0, -7.59, 8.95], [-8.99, -3.76, 9.87], [-8.98, -10.14, 10.14], [-3.0, -5.22, 10.97], [-3.0, -0.42, 11.22], [-1.0, -2.25, 12.04], [-2.99, -8.07, 13.0], [-8.98, -6.26, 13.78], [-8.98, -11.0, 13.99], [-2.99, -4.33, 14.88], [-10.98, -9.64, 15.16], [-1.0, -2.0, 15.88], [-8.98, -7.3, 16.16], [-2.99, -0.63, 17.05], [-2.99, -5.38, 17.26], [-8.98, -3.57, 18.04], [-10.98, -9.39, 18.99], [-8.98, -11.2, 19.77], [-8.98, -6.45, 19.99], [-2.99, -1.49, 20.87], [-2.99, -7.81, 21.16], [-8.98, -3.82, 21.87], [-8.98, -10.15, 22.16], [-2.99, -5.18, 23.04], [-2.99, -0.44, 23.26], [-1.0, -2.25, 24.04], [-3.0, -8.06, 24.94], [-9.0, -6.16, 25.81], [-8.96, -11.0, 26.02], [-2.99, -4.31, 26.85], [-10.97, -9.47, 27.15], [-1.01, -1.52, 27.82], [-9.01, -7.41, 28.14], [-3.0, -0.49, 29.24], [-3.04, -5.28, 29.27], [-8.94, -3.75, 30.11], [-2.81, -0.75, 44.31], [-5.93, -9.36, 44.31], [-8.8, -11.3, 43.71], [-4.81, -11.3, 43.71], [-10.79, -10.21, 43.11], [-7.68, -1.6, 43.11], [-5.68, -11.3, 41.59], [-4.81, -8.27, 41.59], [-6.8, -1.6, 40.99], [-10.79, -9.36, 40.99], [-3.93, -11.3, 40.4], [-8.8, -2.69, 40.4], [-2.81, -0.75, 38.87], [-5.93, -9.36, 38.87], [-8.8, -11.3, 38.27], [-4.81, -11.3, 38.27], [-10.79, -10.21, 37.68], [-7.68, -1.6, 37.68], [-5.68, -11.3, 36.15], [-4.81, -8.27, 36.15], [-6.8, -1.6, 35.55], [-10.79, -9.36, 35.55], [-3.93, -11.3, 34.96], [-8.8, -2.69, 34.96], [-2.81, -0.75, 33.43], [-5.93, -9.36, 33.43], [-8.8, -11.3, 32.84], [-4.81, -11.3, 32.84], [-10.79, -10.21, 32.24], [-7.68, -1.6, 32.24], [-10.79, -8.51, 44.31], [-1.93, -5.48, 44.31], [-4.81, -7.42, 43.71], [-8.8, -7.42, 43.71], [-6.8, -6.33, 43.11], [-7.68, -9.36, 43.11], [-9.67, -7.42, 41.59], [-8.8, -4.39, 41.59], [-6.8, -9.36, 40.99], [-6.8, -5.48, 40.99], [-7.92, -7.42, 40.4], [-8.8, -10.45, 40.4], [-10.79, -8.51, 38.87], [-1.93, -5.48, 38.87], [-4.81, -7.42, 38.27], [-8.8, -7.42, 38.27], [-6.8, -6.33, 37.68], [-7.68, -9.36, 37.68], [-9.67, -7.42, 36.15], [-8.8, -4.39, 36.15], [-6.8, -9.36, 35.55], [-6.8, -5.48, 35.55], [-7.92, -7.42, 34.96], [-8.8, -10.45, 34.96], [-10.79, -8.51, 33.43], [-1.93, -5.48, 33.43], [-4.81, -7.42, 32.84], [-8.8, -7.42, 32.84], [-6.8, -6.33, 32.24], [-7.68, -9.36, 32.24], [-6.8, -4.63, 44.31], [-5.93, -1.6, 44.31], [-8.8, -3.54, 43.71], [-4.81, -3.54, 43.71], [-2.81, -2.45, 43.11], [-3.69, -5.48, 43.11], [-5.68, -3.54, 41.59], [-4.81, -0.51, 41.59], [-2.81, -5.48, 40.99], [-2.81, -1.6, 40.99], [-3.93, -3.54, 40.4], [-4.81, -6.57, 40.4], [-6.8, -4.63, 38.87], [-5.93, -1.6, 38.87], [-8.8, -3.54, 38.27], [-4.81, -3.54, 38.27], [-2.81, -2.45, 37.68], [-3.69, -5.48, 37.68], [-5.68, -3.54, 36.15], [-4.81, -0.51, 36.15], [-2.81, -5.48, 35.55], [-2.81, -1.6, 35.55], [-3.93, -3.54, 34.96], [-4.81, -6.57, 34.96], [-6.8, -4.63, 33.43], [-5.93, -1.6, 33.43], [-8.8, -3.54, 32.84], [-4.81, -3.54, 32.84], [-2.81, -2.45, 32.24], [-3.69, -5.48, 32.24]], "relaxed_positions_A": [[-6.99, -9.42, 6.89], [-5.0, -11.11, 7.77], [-5.0, -6.36, 7.71], [-6.99, -1.55, 8.89], [-6.99, -7.59, 8.95], [-4.99, -3.76, 9.87], [-4.99, -10.14, 10.14], [-6.99, -5.22, 10.97], [-6.99, -0.42, 11.22], [-4.99, -2.25, 12.04], [-6.99, -8.07, 13.0], [-4.99, -6.26, 13.78], [-4.99, -11.0, 13.99], [-6.99, -4.33, 14.88], [-6.99, -9.64, 15.16], [-4.99, -2.0, 15.88], [-4.99, -7.3, 16.16], [-6.99, -0.63, 17.05], [-6.99, -5.38, 17.26], [-4.99, -3.57, 18.04], [-6.99, -9.39, 18.99], [-4.99, -11.2, 19.77], [-4.99, -6.45, 19.99], [-6.99, -1.49, 20.87], [-6.99, -7.81, 21.16], [-4.99, -3.82, 21.87], [-4.99, -10.15, 22.16], [-6.99, -5.18, 23.04], [-6.99, -0.44, 23.26], [-4.99, -2.25, 24.04], [-6.99, -8.07, 24.96], [-4.99, -6.21, 25.77], [-5.01, -11.02, 26.02], [-7.0, -4.35, 26.8], [-7.01, -9.44, 27.18], [-4.97, -1.56, 27.81], [-4.98, -7.45, 28.08], [-6.96, -0.44, 29.15], [-6.98, -5.34, 29.23], [-5.09, -3.55, 30.05], [-10.98, -9.42, 6.89], [-8.99, -11.11, 7.77], [-8.99, -6.36, 7.71], [-2.99, -1.55, 8.89], [-3.0, -7.59, 8.95], [-8.99, -3.76, 9.87], [-8.98, -10.14, 10.14], [-3.0, -5.22, 10.97], [-3.0, -0.42, 11.22], [-1.0, -2.25, 12.04], [-2.99, -8.07, 13.0], [-8.98, -6.26, 13.78], [-8.98, -11.0, 13.99], [-2.99, -4.33, 14.88], [-10.98, -9.64, 15.16], [-1.0, -2.0, 15.88], [-8.98, -7.3, 16.16], [-2.99, -0.63, 17.05], [-2.99, -5.38, 17.26], [-8.98, -3.57, 18.04], [-10.98, -9.39, 18.99], [-8.98, -11.2, 19.77], [-8.98, -6.45, 19.99], [-2.99, -1.49, 20.87], [-2.99, -7.81, 21.16], [-8.98, -3.82, 21.87], [-8.98, -10.15, 22.16], [-2.99, -5.18, 23.04], [-2.99, -0.44, 23.26], [-1.0, -2.25, 24.04], [-3.01, -8.08, 24.92], [-9.0, -6.16, 25.8], [-8.97, -11.0, 26.01], [-3.0, -4.33, 26.85], [-10.97, -9.46, 27.14], [-1.0, -1.49, 27.8], [-9.01, -7.42, 28.11], [-3.0, -0.48, 29.23], [-3.05, -5.27, 29.31], [-8.95, -3.76, 30.16], [-2.8, -0.75, 44.36], [-5.92, -9.36, 44.36], [-8.79, -11.3, 43.76], [-4.8, -11.3, 43.76], [-10.78, -10.21, 43.17], [-7.67, -1.6, 43.17], [-5.67, -11.3, 41.64], [-4.8, -8.27, 41.64], [-6.79, -1.6, 41.04], [-10.78, -9.36, 41.04], [-3.92, -11.3, 40.45], [-8.79, -2.69, 40.45], [-2.8, -0.75, 38.92], [-5.92, -9.36, 38.92], [-8.79, -11.3, 38.32], [-4.8, -11.3, 38.32], [-10.78, -10.21, 37.73], [-7.67, -1.6, 37.73], [-5.67, -11.29, 36.18], [-4.79, -8.27, 36.18], [-6.79, -1.59, 35.58], [-10.78, -9.35, 35.58], [-3.91, -11.28, 35.01], [-8.79, -2.68, 34.97], [-2.82, -0.71, 33.37], [-5.93, -9.37, 33.31], [-8.83, -11.24, 32.89], [-4.76, -11.31, 32.91], [-10.83, -10.27, 32.18], [-7.76, -1.59, 32.25], [-10.78, -8.51, 44.36], [-1.93, -5.48, 44.36], [-4.8, -7.42, 43.76], [-8.79, -7.42, 43.76], [-6.79, -6.33, 43.17], [-7.67, -9.36, 43.17], [-9.66, -7.42, 41.64], [-8.79, -4.39, 41.64], [-6.79, -9.36, 41.04], [-6.79, -5.48, 41.04], [-7.91, -7.42, 40.45], [-8.79, -10.44, 40.45], [-10.78, -8.51, 38.92], [-1.93, -5.48, 38.92], [-4.8, -7.42, 38.32], [-8.79, -7.42, 38.32], [-6.79, -6.33, 37.73], [-7.67, -9.36, 37.73], [-9.66, -7.42, 36.18], [-8.79, -4.39, 36.16], [-6.79, -9.36, 35.57], [-6.79, -5.46, 35.57], [-7.9, -7.42, 35.01], [-8.8, -10.42, 35.01], [-10.79, -8.5, 33.33], [-1.9, -5.49, 33.35], [-4.81, -7.39, 32.9], [-8.74, -7.45, 32.89], [-6.82, -6.42, 32.22], [-7.75, -9.4, 32.17], [-6.79, -4.63, 44.36], [-5.92, -1.6, 44.36], [-8.79, -3.54, 43.76], [-4.8, -3.54, 43.76], [-2.8, -2.45, 43.17], [-3.68, -5.48, 43.17], [-5.67, -3.54, 41.64], [-4.8, -0.51, 41.64], [-2.8, -5.48, 41.04], [-2.8, -1.6, 41.04], [-3.92, -3.54, 40.45], [-4.8, -6.57, 40.45], [-6.79, -4.63, 38.92], [-5.92, -1.6, 38.92], [-8.79, -3.54, 38.32], [-4.8, -3.54, 38.32], [-2.8, -2.45, 37.73], [-3.68, -5.48, 37.73], [-5.67, -3.53, 36.16], [-4.79, -0.51, 36.18], [-2.79, -5.47, 35.58], [-2.8, -1.58, 35.58], [-3.93, -3.52, 34.98], [-4.8, -6.55, 35.02], [-6.8, -4.62, 33.3], [-5.93, -1.59, 33.32], [-8.82, -3.51, 32.82], [-4.77, -3.55, 32.81], [-2.83, -2.47, 32.26], [-3.72, -5.53, 32.26]], "largest_force_eV_per_A": 0.069}, "run_times": ["structure search with the learned potential PET-MAD and D3 (170 atoms): 306 s on 16 vCPUs (AMD EPYC).", "r²SCAN+rVV10 potentials and edges of a bulk crystal in our DFT code (20 atoms): 27 s on 16 vCPUs (AMD EPYC).", "HSE06 band edges of a bulk crystal in our DFT code (20 atoms): 43 s on 16 vCPUs (AMD EPYC).", "r²SCAN+rVV10 relaxation of a slab in our DFT code, 3 runs (80 to 170 atoms): 125 to 1,231 s each on 16 vCPUs (AMD EPYC, Intel Xeon).", "r²SCAN+rVV10 single point of a slab in our DFT code (170 atoms): 609 s on 60 vCPUs (Intel Xeon).", "r²SCAN+rVV10 single point of a slab in our DFT code, 2 runs (80 to 90 atoms): 186 to 204 s each on 16 vCPUs (AMD EPYC, Intel Xeon)."]}